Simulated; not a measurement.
{"series": "Adsorption of SiH2I2 on monoclinic ZrO₂(-111)", "what_changes": "how the surface is ended", "about": "These values are gathered from the members' own records, and the series may have further members that aren't given here. A pair of members is compared in the methods that have both. The methods disagree on it if two put it in opposite orders, each by more than any stated margin, and it's otherwise too close to tell if one is within that margin. Signs are counted likewise. A percentage is null where the mean size is within the margin. Agreement between methods doesn't show that they're right.", "quantities": [{"quantity": "adsorption energy, in eV", "methods_and_checks": ["Plane-wave PAW DFT, with one adsorbate in a periodic slab's cell. A learned potential proposed the poses, r²SCAN+rVV10 relaxed the best, and the other functionals took its lowest structure, which they relaxed again on metals and left as it was elsewhere, so another form may be lower in them. Each value is for the lowest structure found in which the adsorbate stays whole, counted from the clean slab and the free adsorbate, and is negative for binding. A member that reacted in every start, or in effect in its lowest structure, is missing. Reactions weren't searched for and no barrier was calculated, so a member with no remark on a lower product may be only metastable too. Members can also differ in their cell, as each one's coverage shows, and unlike surfaces in their slab's thickness and in how fully they're ended."], "members": [{"member": "bare monoclinic ZrO₂(-111)", "note": "0.8 per nm²; I bonded to the surface's Zr at 3.01 Å, with 1 I–Si bond much stretched; the search also met a lower product of a reaction, at -2.89 eV in r²SCAN+rVV10; its class is unchecked against measurements; its own record has a doubt", "r²SCAN+rVV10": -1.95, "rev-vdW-DF2": -1.57, "RPBE-D3": -1.48, "HSE06-D3": -2.39, "ωB97M-V": -2.12}, {"member": "fluorinated monoclinic ZrO₂(-111), with 18.0 F per nm²", "note": "0.8 per nm²; no bond to the surface; counted from a metastable form of the clean slab; its class is unchecked against measurements", "r²SCAN+rVV10": -0.53, "rev-vdW-DF2": -0.42, "RPBE-D3": -0.44, "HSE06-D3": -0.77, "ωB97M-V": -0.59}, {"member": "hydroxylated monoclinic ZrO₂(-111), with 4.5 bridging OH per nm²", "note": "0.8 per nm²; Si bonded to the surface's O at 1.78 Å, hydrogen-bonded, with 1 Zr–O bond of the slab opened; the search also met a lower product of a reaction, at -2.64 eV in r²SCAN+rVV10; its class is unchecked against measurements", "r²SCAN+rVV10": -2.02, "rev-vdW-DF2": -1.64, "RPBE-D3": -1.57, "HSE06-D3": -2.51, "ωB97M-V": -2.08}], "agreement": {"margin": 0.05, "all methods": {"on_each_member's_sign": {"agree": 3, "disagree": 0}, "on_each_pair's_order": {"agree": 2, "disagree": 0, "too_close_to_tell": 1}}, "rev-vdW-DF2 against r²SCAN+rVV10": {"on_each_member's_sign": {"agree": 3, "disagree": 0}, "on_each_pair's_order": {"agree": 3, "disagree": 0}, "mean_difference": 0.29, "mean_absolute_difference_as_percent_of_the_mean_size": 19.3, "mean_absolute_difference_in_changes_between_members_as_percent_of_their_mean_size": 18.1}, "RPBE-D3 against r²SCAN+rVV10": {"on_each_member's_sign": {"agree": 3, "disagree": 0}, "on_each_pair's_order": {"agree": 3, "disagree": 0}, "mean_difference": 0.337, "mean_absolute_difference_as_percent_of_the_mean_size": 22.4, "mean_absolute_difference_in_changes_between_members_as_percent_of_their_mean_size": 25.5}, "HSE06-D3 against r²SCAN+rVV10": {"on_each_member's_sign": {"agree": 3, "disagree": 0}, "on_each_pair's_order": {"agree": 3, "disagree": 0}, "mean_difference": -0.39, "mean_absolute_difference_as_percent_of_the_mean_size": 26.0, "mean_absolute_difference_in_changes_between_members_as_percent_of_their_mean_size": 16.8}, "ωB97M-V against r²SCAN+rVV10": {"on_each_member's_sign": {"agree": 3, "disagree": 0}, "on_each_pair's_order": {"agree": 2, "disagree": 0, "too_close_to_tell": 1}, "mean_difference": -0.0967, "mean_absolute_difference_as_percent_of_the_mean_size": 6.4, "mean_absolute_difference_in_changes_between_members_as_percent_of_their_mean_size": 7.4}}}]}